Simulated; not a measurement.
{"material": "amorphous Ge₂₇Si₈Se₄₇.₅Te₁₇.₆", "family": "chalcogenide glasses", "design": {"Ge": 27, "As": 0, "Sb": 0, "Si": 8, "Ga": 0, "chalcogens": {"Se": 73, "Te": 27}}, "nominal_atomic_percent": {"Ge": 27, "Si": 8, "Se": 47.45, "Te": 17.55}, "method": "One small cell of this glass, which a learned potential quenched from the melt. r²SCAN-D3 in the DFT code relaxed the atoms without spin, in a cell whose volume the potential had set, and HSE06 was run on the result. A gap lies between a cell's highest filled and lowest empty levels at Γ. The gap without tail states leaves about four orbitals per hundred atoms out of each band. The formation energy is from the elements' crystals, with no correction. The quench is many orders of magnitude faster than any real melt's, and the glass has no hydrogen or pores, so a deposited film may be denser or lighter. This composition may crystallise or unmix when it is really melted. In tests r²SCAN-D3 lowered the potential's resting cells by 20 to 75 meV/atom, so the potential's structures are approximate.", "check_against_measurements": "None of these values has been checked against measurements.", "atoms_in_the_cell": {"Ge": 21, "Se": 37, "Si": 6, "Te": 14}, "shows_crystalline_order": false, "formation_energy_ev_per_atom": -0.154, "r2scan_gap_ev": 0.52, "r2scan_gap_without_tail_states_ev": 1.327, "hse06_gap_ev": 0.856, "hse06_gap_without_tail_states_ev": 1.772, "relaxation": {"converged": true, "steps": 15, "energy_change_ev": -1.673, "largest_force_left_ev_per_angstrom": 0.06}, "structure_from_the_learned_potential": {"cubic_cell_side_angstrom": 13.571, "positions_angstrom": {"Ge": [[2.561, 4.935, 3.398], [7.198, 4.056, 10.777], [2.11, 3.908, 7.566], [9.878, 11.59, 5.686], [8.522, 5.74, 2.712], [3.936, 9.623, 5.176], [1.198, 8.431, 2.466], [5.17, 7.527, 10.982], [7.566, 5.019, 7.764], [6.578, 12.334, 4.809], [10.214, 5.855, 5.851], [13.022, 8.529, 13.421], [10.914, 11.4, 9.046], [1.837, 10.968, 11.112], [1.532, 1.282, 4.933], [0.001, 3.687, 12.597], [1.525, 3.299, 1.802], [7.811, 0.16, 10.604], [6.081, 1.646, 3.049], [4.35, 0.335, 11.646], [0.604, 1.505, 9.18]], "Se": [[10.731, 5.805, 3.541], [12.115, 6.572, 7.091], [5.977, 12.481, 13.006], [8.391, 2.272, 12.066], [8.424, 1.384, 2.236], [8.735, 4.761, 0.565], [5.269, 12.856, 2.955], [6.88, 4.698, 4.096], [12.789, 3.685, 1.283], [3.257, 0.066, 6.272], [5.387, 2.608, 0.824], [0.119, 12.794, 5.002], [11.371, 6.914, 12.833], [4.111, 6.138, 1.974], [2.749, 2.509, 9.445], [5.536, 10.892, 6.379], [12.657, 9.448, 2.013], [1.757, 6.141, 8.359], [13.089, 10.237, 11.791], [9.444, 3.791, 6.634], [11.736, 10.129, 5.972], [10.643, 8.964, 9.409], [1.446, 7.319, 0.342], [8.769, 5.571, 9.897], [2.099, 1.103, 2.481], [6.181, 3.191, 8.844], [6.81, 0.794, 6.182], [7.386, 7.824, 2.524], [8.789, 7.734, 6.328], [10.452, 0.307, 5.707], [2.32, 3.53, 13.109], [8.584, 11.528, 7.788], [8.46, 11.148, 3.893], [9.356, 1.383, 9.036], [4.552, 12.174, 9.758], [0.592, 12.665, 8.772], [4.826, 7.383, 5.403]], "Si": [[10.79, 8.425, 7.217], [5.731, 6.588, 3.473], [7.632, 2.751, 0.645], [8.761, 0.24, 7.216], [5.424, 10.942, 11.448], [1.513, 12.263, 6.685]], "Te": [[4.235, 6.868, 8.639], [3.754, 9.272, 12.452], [1.891, 9.778, 6.819], [12.604, 1.664, 11.261], [2.102, 12.996, 12.836], [12.867, 5.762, 11.141], [5.53, 5.332, 12.307], [9.009, 10.151, 12.826], [0.865, 6.652, 4.329], [3.113, 10.202, 2.788], [13.344, 2.798, 6.999], [10.035, 12.35, 11.6], [7.262, 9.322, 10.683], [3.729, 3.748, 5.457]]}}, "structure_relaxed_by_dft": {"cubic_cell_side_angstrom": 13.571, "positions_angstrom": {"Ge": [[2.436, 5.181, 3.504], [7.064, 4.082, 10.732], [2.199, 4.085, 7.36], [10.187, 11.273, 5.839], [8.494, 5.835, 2.579], [4.026, 9.724, 5.228], [1.374, 8.646, 2.464], [4.574, 7.433, 11.282], [7.333, 4.813, 7.621], [6.894, 12.231, 4.815], [10.061, 5.69, 5.748], [13.106, 8.655, 13.485], [10.992, 11.043, 9.38], [1.641, 10.88, 10.73], [1.445, 1.021, 4.952], [13.524, 3.76, 12.677], [1.36, 3.521, 1.917], [7.629, 0.451, 10.419], [6.269, 1.642, 3.212], [4.14, 0.489, 11.666], [0.629, 1.653, 9.041]], "Se": [[10.687, 6.05, 3.479], [11.907, 6.221, 7.198], [5.989, 12.712, 12.757], [8.441, 2.374, 12.007], [8.667, 1.597, 2.356], [8.789, 4.798, 0.476], [5.744, 12.715, 2.873], [6.903, 4.914, 4.08], [12.617, 3.638, 1.299], [3.273, 0.279, 6.285], [5.528, 2.49, 0.942], [0.389, 12.457, 4.887], [11.366, 7.032, 13.249], [4.011, 6.146, 1.988], [2.758, 2.688, 9.243], [5.624, 11.021, 6.404], [12.975, 9.909, 1.938], [1.908, 6.326, 8.19], [13.107, 9.829, 11.451], [9.251, 3.615, 6.323], [11.867, 9.665, 6.18], [10.368, 8.656, 9.577], [1.496, 7.399, 0.402], [8.48, 5.612, 9.723], [1.969, 1.333, 2.665], [6.197, 2.819, 8.96], [7.258, 0.653, 6.174], [7.253, 7.886, 2.192], [8.668, 7.532, 6.444], [10.981, 13.514, 5.968], [2.261, 3.584, 13.283], [8.834, 11.373, 7.859], [8.784, 11.016, 3.99], [9.7, 1.253, 9.118], [4.335, 12.534, 9.637], [0.433, 12.889, 8.665], [4.96, 7.528, 5.409]], "Si": [[10.656, 8.117, 7.427], [5.697, 6.751, 3.402], [7.743, 2.739, 0.694], [9.152, 0.078, 7.315], [5.164, 11.245, 11.262], [1.669, 12.286, 6.772]], "Te": [[4.37, 6.838, 8.654], [3.383, 9.917, 12.613], [2.246, 9.887, 7.196], [12.821, 1.633, 11.235], [2.12, 12.518, 12.892], [12.482, 5.786, 11.379], [5.465, 5.271, 12.406], [8.308, 9.781, 12.601], [0.824, 6.977, 4.408], [3.342, 10.391, 2.814], [13.536, 2.843, 6.515], [9.552, 11.986, 11.55], [6.665, 9.278, 10.422], [3.808, 3.812, 5.331]]}}, "run_times": ["a learned potential's quench at 0.5 K/ps in LAMMPS, 4 melts to a run, 4 runs (399 to 400 atoms): 8,101 to 8,248 s each on 4 vCPUs (AMD EPYC).", "a learned potential's quench of 6 small cells in LAMMPS (80 atoms): 302 s on 4 vCPUs (AMD EPYC).", "r²SCAN-D3 relaxation, 6 runs (78 to 81 atoms): 128 to 347 s each on 16 vCPUs (AMD EPYC).", "r²SCAN-D3 single point, 6 runs (78 to 81 atoms): 11 to 19 s each on 16 vCPUs (AMD EPYC).", "HSE06 single point, 6 runs (78 to 81 atoms): 29 to 79 s each on 16 vCPUs (AMD EPYC, Intel Xeon)."]}